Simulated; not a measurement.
{"material": "P6₃/mmc ZrNi₃(10-11) on Fm-3m BaSe(100)", "family": "metals on semiconductors and insulators", "design": {"substrate": "BaSe", "film": "ZrNi3", "fit": 1}, "method": "One abrupt interface between two stoichiometric slabs in vacuum, at 0 K, with the film strained to the substrate. Indices are on the axes of each space group's standard setting. Each crystal was relaxed beforehand in r²SCAN+rVV10 in VASP. The learned potential PET-MAD ranked its faces and endings, and with D3 chose the arrangement, and but for magnetic metals and some other magnets set the film's thinning and inner displacements and each slab's far face, which DFT holds as they are. r²SCAN+rVV10 in our DFT code (PAW, 480 eV, dipole correction) relaxed up to 6 Å on each side of the interface, and the same atoms of each slab alone, for up to three pairs of endings. The values are those of the pair with the highest work of separation less the cost of its two cuts, which is the potential's less what the bare slabs gain in DFT. Band edges are those of the unstrained bulk crystals in HSE06, plus any spin–orbit shift from r²SCAN in VASP, lined up by the atoms' potentials in each slab's middle, and followed to the interface along any field there.", "check_against_measurements": {"summary": "The barriers were compared with published measurements on 249 pairs, whatever face was measured and with a pair's two barriers related by its measured gap, and were 0.45 eV off for electrons and 0.53 for holes (root mean square), with the largest misses on wide gaps. Their differences between two substrates under one metal beat predicting none, though for electrons only narrowly without the gaps of over 5 eV, but those between two metals on one substrate didn't: they were 0.44 eV off against 0.38, though 70% of those measured at 0.2 eV or more had the right sign. The works were compared with those of 62 pairs, mostly from liquid drops on ceramics or glass and then raised by 28% (the median by which the solid metals' calculated surface energies exceed their liquids' measured surface tensions), and were 0.76 J/m² too high on average, most of all on nitrides, SiC and diamond, and their differences were worse than predicting none (1.04 against 0.54 J/m²). The dipole is unchecked. Where two metals' barriers were calculated to differ by 0.65 eV or more, the measured difference was typically a third of that, so a ranking of metals is the calculation's, and may not hold in real contacts. The 25 electron barriers that were calculated at 0.6 eV or less, with 1.5 eV or more for holes, were 0.5 eV too low on average. About a fifth of the library was added after this comparison: most of its magnets, ordered alloys and semimetals, every crystal of over 24 atoms, and those with Pr, Nd or a noble gas. Eleven electron barriers with those metals, seven of them Cr's, were then 0.77 eV off, or 0.43 without Cr on BN, which was 2.2 eV too low. Three more were stopped unfinished.", "properties": {"electron barrier": {"bar": "missed, with an error in a change of substrate of 0.63 eV, against a bar of 0.40 and 1.31 for predicting no change", "least_change_taken_as_resolved": "0.65 eV"}, "hole barrier": {"bar": "missed, with an error in a change of substrate of 0.80 eV, against a bar of 0.40 and 1.71 for predicting no change", "least_change_taken_as_resolved": "0.8 eV"}}, "failed": {"a barrier's change between two metals on one substrate": "an error of 0.44 eV, against a bar of 0.40 and 0.38 for predicting no change", "work of separation": "an error in a change of 1.04 J/m², against a bar of 0.45 and 0.54 for predicting no change"}}, "known_limit": "Against measurements of liquid metals on crystals with a gap, this method's works of separation did worse than predicting no change. They are those of ideal, clean faces, and can be many times the measured ones, above all on diamond, SiC and nitrides. Our DFT code often warns that a k-mesh, which is shifted off Γ, lacks the crystal's symmetry. For 107 bulk crystals with that warning, the HSE06 gaps were within 0.1 eV of VASP's. Its effect on the slabs is untested.", "warnings": ["Nothing tests how far the two crystals would react in time, or whether this interface could be grown. Other faces, endings or oxygen contents can give very different values."], "substrate": {"formula": "BaSe", "space_group": "Fm-3m", "lattice_lengths_A": [6.609, 6.609, 6.609], "face": "(100)", "cells_in_the_ending": 1, "outer_planes_before_relaxing": "BaSe, BaSe at 3.3 Å", "on_the_relaxed_bare_face": "each element's outermost atom lies at a depth of 0.0 Å for Se and 0.0 Å for Ba", "hse06_gap_eV": 2.67, "r2scan_rvv10_gap_without_spin_orbit_coupling_eV": 2.31, "spin_orbit_coupling_included": true, "bare_ionisation_energy_eV": 4.77, "bare_electron_affinity_eV": 2.1}, "film": {"formula": "ZrNi3", "space_group": "P6_3/mmc", "lattice_lengths_A": [5.248, 5.248, 4.263], "face": "(10-11)", "cells_in_the_ending": 1, "outer_planes_before_relaxing": "Ni₂, ZrNi at 1.0 Å, ZrNi at 1.5 Å, Ni₂ at 2.5 Å", "on_the_relaxed_bare_face": "each element's outermost atom lies at a depth of 0.0 Å for Ni and 0.8 Å for Zr", "note": "The lattice lengths are the unstrained crystal's, and the bare levels the strained film's.", "bare_work_function_eV": 4.43}, "fit": "2 cells of ZrNi₃(10-11) on 3 of BaSe(100), with [11-2-3] along [001], in 65.5 Å² and 100 atoms; the film is strained by +4.4% and −4.0% in the plane and +0.3% along its normal", "values": {"electron_barrier_eV": 0.49, "hole_barrier_eV": 2.18, "work_of_separation_J_per_m2": 1.42, "shortest_distance_across_A": 2.35, "interface_dipole_eV": 1.84}, "standard_errors": {}, "definitions": {"electron_barrier_eV": "The substrate's conduction edge less the Fermi level.", "hole_barrier_eV": "The Fermi level less the substrate's valence edge.", "work_of_separation_J_per_m2": "The energy to part the interface into two relaxed slabs, with the film still strained.", "shortest_distance_across_A": "The shortest distance between an atom of the substrate and one of the film.", "interface_dipole_eV": "How far joining raises the film's levels against the substrate's, from where a common vacuum level puts them."}, "search": ["the learned potential PET-MAD, with D3's dispersion, relaxed 30 placings of 3 pairs of endings, and has a work of separation of 1.46 J/m² for this one", "BaSe ends, before relaxing and in one cell of its face, in BaSe, BaSe at 3.3 Å", "ZrNi₃ ends, before relaxing and in one cell of its face, in Ni₂, ZrNi at 1.0 Å, ZrNi at 1.5 Å, Ni₂ at 2.5 Å"], "other_endings": ["in the same DFT with ZrNi₃ ending in Ni₂, Ni₂ at 0.6 Å, ZrNi at 1.6 Å, ZrNi at 2.1 Å, which ranks 0.16 J/m² behind: electron barrier 0.32 eV, hole barrier 2.35 eV, dipole +2.27 eV and work of separation 1.37 J/m², with a bare work function of 4.69 eV for ZrNi₃ and Ni–Se nearest across (its joined cell's furthest atom, of Ni, moved 0.41 Å)", "in the same DFT with ZrNi₃ ending in ZrNi, ZrNi at 0.5 Å, Ni₂ at 1.5 Å, Ni₂ at 2.1 Å, which ranks 0.33 J/m² behind: electron barrier 0.14 eV, hole barrier 2.53 eV, dipole +1.62 eV and work of separation 1.20 J/m², with a bare work function of 3.85 eV for ZrNi₃ and Ni–Se nearest across (its joined cell's furthest atom, of Se, moved 0.62 Å; less sure, for charge in r²SCAN's own bands)"], "bonding": "shortest distance across 2.35 Å (Ni–Se, the film's atom first); contacts within 1.17 times their covalent radii and 0.7 Å of both atoms' shortest: Ni–Se 4.6 per nm² at 2.35–2.52 Å, Ni–Ba 4.6 per nm² at 2.57–3.83 Å, Zr–Se 3.1 per nm² at 2.87–3.05 Å, Zr–Ba 1.5 per nm² at 3.64 Å", "structure": {"cell_A": [[4.673, 4.673, 0.0], [-9.347, 4.673, 0.0], [0.0, 0.0, 44.8]], "symbols": "Ba Se Ba Se Ba Se Ba Se Ba Se Ba Se Ba Se Ba Se Ba Se Ba Se Ba Se Ba Se Ba Se Ba Se Ba Se Ba Se Ba Se Ba Se Ni Ni Zr Ni Ni Zr Ni Ni Ni Ni Zr Ni Ni Zr Ni Ni Ni Ni Zr Ni Ni Zr Ni Ni Ni Ni Zr Ni Ni Zr Ni Ni Ni Ni Zr Ni Ni Zr Ni Ni Ni Ni Zr Ni Ni Zr Ni Ni Ni Ni Zr Ni Ni Zr Ni Ni Ni Ni Zr Ni Ni Zr Ni Ni", "substrate_atoms": 36, "positions_from_the_learned_potential_A": [[-2.33, 7.01, 7.3], [-4.67, 4.68, 7.28], [-4.67, 4.68, 10.53], [-2.34, 7.02, 10.54], [-2.34, 7.01, 13.85], [-4.67, 4.67, 13.85], [-4.67, 4.67, 17.16], [-2.34, 7.01, 17.16], [-2.34, 6.99, 20.44], [-4.71, 4.69, 20.41], [-4.67, 4.6, 23.61], [-2.34, 6.95, 23.74], [2.34, 2.34, 7.3], [0.0, 0.01, 7.28], [0.0, 0.01, 10.53], [2.34, 2.34, 10.54], [2.34, 2.34, 13.85], [0.0, 0.0, 13.85], [0.0, 0.0, 17.16], [-7.01, 7.01, 17.16], [2.31, 2.33, 20.45], [-4.68, 9.32, 20.54], [-4.69, 9.22, 23.84], [2.12, 2.39, 24.1], [-2.33, 2.34, 7.3], [0.0, 4.68, 7.28], [0.0, 4.68, 10.53], [-2.34, 2.34, 10.54], [-2.34, 2.34, 13.85], [0.0, 4.67, 13.85], [0.0, 4.67, 17.16], [-2.34, 2.34, 17.16], [-2.31, 2.35, 20.45], [0.03, 4.68, 20.43], [0.02, 4.81, 23.69], [-2.25, 2.4, 23.73], [-3.21, 7.26, 37.52], [-0.99, 6.14, 37.51], [-5.25, 5.98, 36.66], [1.86, 2.67, 36.49], [-6.14, 3.54, 36.15], [-8.44, 4.82, 36.22], [-1.08, 5.84, 35.09], [-3.36, 6.96, 35.12], [0.39, 2.28, 34.58], [-6.76, 5.87, 34.55], [-6.29, 3.32, 33.54], [-8.6, 4.56, 33.52], [2.11, 3.17, 33.12], [-4.87, 6.75, 33.03], [-6.9, 5.46, 32.03], [0.27, 1.87, 32.07], [-0.67, 6.57, 31.47], [-3.17, 7.83, 31.43], [1.96, 2.96, 30.47], [-5.0, 6.54, 30.38], [-8.32, 5.13, 30.01], [-5.93, 4.04, 29.97], [-3.25, 7.41, 28.91], [-0.87, 6.19, 28.87], [-6.44, 6.19, 28.41], [0.45, 2.77, 28.32], [-8.44, 4.88, 27.39], [-6.08, 3.81, 27.42], [-4.71, 7.06, 27.03], [-2.29, 6.23, 26.52], [0.35, 2.39, 25.87], [-6.54, 5.82, 25.96], [1.46, 4.92, 37.52], [3.69, 3.81, 37.51], [-0.58, 3.64, 36.66], [-2.82, 5.0, 36.49], [-1.47, 1.2, 36.15], [-3.77, 2.49, 36.22], [-5.75, 8.18, 35.09], [1.31, 4.63, 35.12], [-4.28, 4.61, 34.58], [-2.08, 3.53, 34.55], [-1.62, 0.98, 33.54], [-3.92, 2.22, 33.52], [-2.56, 5.51, 33.12], [-0.2, 4.41, 33.03], [-2.22, 3.13, 32.03], [-4.4, 4.21, 32.07], [4.0, 4.23, 31.47], [1.51, 5.49, 31.43], [-2.68, 5.28, 30.49], [-0.34, 4.21, 30.33], [-3.65, 2.79, 29.96], [-1.28, 1.72, 29.93], [1.37, 5.09, 28.89], [-5.48, 8.5, 28.97], [-1.83, 3.87, 28.31], [-4.14, 5.1, 28.44], [-3.77, 2.46, 27.25], [-1.38, 1.47, 27.32], [-0.11, 4.7, 26.95], [2.37, 3.69, 26.83], [-4.32, 4.77, 26.17], [-1.93, 3.46, 25.86]], "relaxed_positions_A": [[-2.33, 7.01, 7.3], [-4.67, 4.68, 7.28], [-4.67, 4.68, 10.53], [-2.34, 7.02, 10.54], [-2.34, 7.01, 13.85], [-4.67, 4.67, 13.85], [-4.67, 4.67, 17.16], [-2.34, 7.01, 17.16], [-2.34, 6.99, 20.45], [-4.7, 4.68, 20.4], [-4.68, 4.6, 23.62], [-2.33, 6.94, 23.72], [2.34, 2.34, 7.3], [0.0, 0.01, 7.28], [0.0, 0.01, 10.53], [2.34, 2.34, 10.54], [2.34, 2.34, 13.85], [0.0, 0.0, 13.85], [0.0, 0.0, 17.16], [-7.01, 7.01, 17.16], [2.31, 2.33, 20.47], [-4.68, 9.31, 20.53], [-4.66, 9.23, 23.88], [2.12, 2.38, 24.09], [-2.33, 2.34, 7.3], [0.0, 4.68, 7.28], [0.0, 4.68, 10.53], [-2.34, 2.34, 10.54], [-2.34, 2.34, 13.85], [0.0, 4.67, 13.85], [0.0, 4.67, 17.16], [-2.34, 2.34, 17.16], [-2.3, 2.35, 20.47], [0.05, 4.69, 20.41], [0.07, 4.84, 23.68], [-2.21, 2.45, 23.71], [-3.22, 7.27, 37.53], [-0.99, 6.15, 37.52], [-5.25, 5.99, 36.67], [1.85, 2.67, 36.49], [-6.14, 3.54, 36.15], [-8.44, 4.83, 36.23], [-1.08, 5.85, 35.1], [-3.37, 6.97, 35.13], [0.39, 2.28, 34.59], [-6.76, 5.87, 34.55], [-6.3, 3.33, 33.55], [-8.6, 4.57, 33.52], [2.11, 3.18, 33.13], [-4.88, 6.75, 33.03], [-6.9, 5.47, 32.04], [0.27, 1.88, 32.07], [-0.68, 6.57, 31.48], [-3.17, 7.83, 31.44], [1.96, 2.96, 30.47], [-5.0, 6.54, 30.39], [-8.32, 5.14, 30.01], [-5.93, 4.04, 29.97], [-3.25, 7.43, 28.93], [-0.87, 6.19, 28.88], [-6.44, 6.18, 28.42], [0.44, 2.77, 28.33], [-8.45, 4.88, 27.39], [-6.1, 3.79, 27.39], [-4.69, 7.07, 27.05], [-2.28, 6.24, 26.51], [0.36, 2.38, 25.89], [-6.53, 5.84, 25.98], [1.46, 4.93, 37.53], [3.68, 3.81, 37.52], [-0.58, 3.65, 36.67], [-2.82, 5.01, 36.49], [-1.47, 1.21, 36.15], [-3.77, 2.49, 36.23], [-5.76, 8.19, 35.1], [1.31, 4.63, 35.13], [-4.29, 4.62, 34.59], [-2.09, 3.54, 34.55], [-1.62, 0.99, 33.55], [-3.93, 2.23, 33.52], [-2.57, 5.51, 33.13], [-0.2, 4.41, 33.03], [-2.23, 3.13, 32.04], [-4.41, 4.21, 32.07], [4.0, 4.24, 31.48], [1.5, 5.49, 31.44], [-2.69, 5.28, 30.48], [-0.35, 4.21, 30.34], [-3.65, 2.78, 29.96], [-1.28, 1.71, 29.92], [1.37, 5.09, 28.89], [-5.49, 8.51, 28.98], [-1.85, 3.86, 28.32], [-4.15, 5.11, 28.43], [-3.78, 2.45, 27.27], [-1.4, 1.43, 27.3], [-0.12, 4.7, 26.95], [2.35, 3.67, 26.85], [-4.33, 4.79, 26.16], [-1.91, 3.42, 25.86]], "largest_force_eV_per_A": 0.019}, "run_times": ["structure search with the learned potential PET-MAD and D3 (100 atoms): 235 s on 16 vCPUs (AMD EPYC).", "r²SCAN+rVV10 potentials and edges of a bulk crystal in our DFT code (2 atoms): 7 s on 16 vCPUs (Intel Xeon).", "HSE06 band edges of a bulk crystal in our DFT code (2 atoms): 6 s on 16 vCPUs (AMD EPYC).", "r²SCAN+rVV10 relaxation of a slab in our DFT code, 7 runs (36 to 100 atoms): 36 to 857 s each on 16 vCPUs (Intel Xeon).", "r²SCAN+rVV10 single point of a slab in our DFT code, 7 runs (36 to 100 atoms): 85 to 1,011 s each on 16 vCPUs (Intel Xeon)."]}